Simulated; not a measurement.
{"series": "Pairs of an interstitial H with a defect on a site of Y in bixbyite Y2O3, at the charge +1", "what_changes": "the partner", "about": "These values are gathered from the members' own records, and the series may have further members that aren't given here. A pair of members is compared in the methods that have both. The methods disagree on it if two put it in opposite orders, each by more than any stated margin, and it's otherwise too close to tell if one is within that margin. Signs are counted likewise. A percentage is null where the mean size is within the margin. Agreement between methods doesn't show that they're right.", "quantities": [{"quantity": "the relaxation volume with the Fermi level tied to the conduction band's edge, in Å³", "methods_and_checks": ["Plane-wave PAW DFT, from supercells' stresses, with each method on its own lattice. Against measurements, and as a share of their mean size, HSE06 missed the volumes of 12 dopants in Si, Ge, GaAs and diamond by 20% on average, the pressure shifts of 16 levels in Si, Ge, GaAs and InP by 19%, and the traceless dipoles of 6 defects in Si and diamond by 26%, with every clear sign right. Most of those levels' shifts are largely the band's own. No other host was checked, and so no oxide or nitride."], "members": [{"member": "Al on a site of Y", "HSE06": -2.8, "DD-r²SCAN": -3.3, "r²SCAN": -3.5}, {"member": "Ca on a site of Y", "HSE06": 10.9, "DD-r²SCAN": 10.8, "HSEsol": 9.8}], "agreement": {"margin": 0.7, "all methods": {"on_each_member's_sign": {"agree": 2, "disagree": 0}, "on_each_pair's_order": {"agree": 1, "disagree": 0}}, "DD-r²SCAN against HSE06": {"on_each_member's_sign": {"agree": 2, "disagree": 0}, "on_each_pair's_order": {"agree": 1, "disagree": 0}, "mean_difference": -0.3, "mean_absolute_difference_as_percent_of_the_mean_size": 4.4, "mean_absolute_difference_in_changes_between_members_as_percent_of_their_mean_size": 2.9}}}]}